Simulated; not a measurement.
{"material": "F-43m NbRuSb(110) on P-4m2 InGaSb₂(100) [zincblende (110)]", "family": "junctions of semiconductors and insulators", "design": {"substrate": "InGaSb2", "film": "NbRuSb", "fit": 1}, "method": "One abrupt interface between two stoichiometric slabs in vacuum, at 0 K, with the film strained to the substrate. Indices are on the axes of each space group's standard setting. Each crystal was relaxed beforehand in r²SCAN+rVV10 in VASP. The learned potential PET-MAD ranked its faces and endings, and with D3 chose the arrangement, and but for magnetic metals and some other magnets set the film's thinning and inner displacements and each slab's far face, which DFT holds as they are. r²SCAN+rVV10 in our DFT code (PAW, 480 eV, dipole correction) relaxed up to 6 Å on each side of the interface, and the same atoms of each slab alone, for up to three pairs of endings. The values are those of the pair with the highest work of separation less the cost of its two cuts, which is the potential's less what the bare slabs gain in DFT. Band edges are those of the unstrained bulk crystals in HSE06, plus any spin–orbit shift from r²SCAN in VASP, lined up by the atoms' potentials in each slab's middle, and followed to the interface along any field there.", "check_against_measurements": {"summary": "The valence offsets were compared with published measurements on 103 pairs, whatever face was measured, and the conduction offsets on 40, many of them derived from measured gaps. They were 0.91 and 0.93 eV off (root mean square). Half of the valence offsets were within 0.38 eV, but 19 missed by over 1 eV, and the worst by 3.9 eV. Sorted afterwards, those with a face that is said to be made neutral by a partly filled plane, or with a warning of a field, did no better than predicting no change, and those with a gap of over 6 eV were about 1.2 eV off. The work and the dipole are unchecked. About a fifth of the library was added after this comparison: most of its magnets, ordered alloys and semimetals, every crystal of over 24 atoms, and those with Pr, Nd or a noble gas.", "properties": {"valence offset": {"bar": "missed, with a mean error in a change of 0.92 eV, against a bar of 0.35 and 1.76 for predicting no change", "least_change_taken_as_resolved": "0.95 eV"}, "conduction offset": {"bar": "missed, with a mean error in a change of 0.70 eV, against a bar of 0.35 and 1.42 for predicting no change", "least_change_taken_as_resolved": "0.95 eV"}}}, "known_limit": "Our DFT code often warns that a k-mesh, which is shifted off Γ, lacks the crystal's symmetry. For 107 bulk crystals with that warning, the HSE06 gaps were within 0.1 eV of VASP's. Its effect on the slabs is untested.", "warnings": ["Under this face, InGaSb₂'s ordered cell has planes with unlike shares of In and Ga, where a random alloy's are alike. So its bare levels and the values belong to this ordering and ending, and needn't be the alloy's.", "InGaSb₂ is a small ordered cell, which stands for a crystal whose mixed atoms are usually disordered. Its gap and band edges may differ from a random one's by a few tenths of an eV.", "Nothing tests how far the two crystals would react in time, or whether this interface could be grown. Other faces, endings or oxygen contents can give very different values."], "caution": "Some of these results are doubtful; see the notes after them.", "substrate": {"formula": "InGaSb2", "space_group": "P-4m2", "lattice_lengths_A": [4.445, 4.445, 6.388], "face": "(100)", "cells_in_the_ending": 1, "outer_planes_before_relaxing": "GaSb, InSb at 2.2 Å", "on_the_relaxed_bare_face": "each element's outermost atom lies at a depth of 0.0 Å for Sb, 0.9 Å for Ga and 2.4 Å for In", "hse06_gap_eV": 0.11, "r2scan_rvv10_gap_without_spin_orbit_coupling_eV": 0.06, "spin_orbit_coupling_included": true, "bare_ionisation_energy_eV": 4.59, "bare_electron_affinity_eV": 4.48}, "film": {"formula": "NbRuSb", "space_group": "F-43m", "lattice_lengths_A": [6.15, 6.15, 6.15], "face": "(110)", "cells_in_the_ending": 1, "outer_planes_before_relaxing": "NbRuSb, NbRuSb at 2.2 Å", "on_the_relaxed_bare_face": "each element's outermost atom lies at a depth of 0.0 Å for Sb, 0.3 Å for Nb and 0.3 Å for Ru", "note": "The lattice lengths are the unstrained crystal's, and the bare levels the strained film's.", "hse06_gap_eV": 0.99, "r2scan_rvv10_gap_without_spin_orbit_coupling_eV": 0.56, "spin_orbit_coupling_included": true, "bare_ionisation_energy_eV": 4.73, "bare_electron_affinity_eV": 3.74}, "fit": "1 cell of NbRuSb(110) on 1 of InGaSb₂(100), with [1-10] along [010], in 28.4 Å² and 53 atoms; the film is strained by +3.9% and +2.2% in the plane and −2.9% along its normal", "values": {"valence_offset_eV": -0.17, "conduction_offset_eV": 0.72, "work_of_separation_J_per_m2": 2.22, "shortest_distance_across_A": 2.64, "interface_dipole_eV": -0.03, "alignment": "straddling (type I), with the lower conduction edge in InGaSb₂ and the higher valence edge in InGaSb₂"}, "standard_errors": {"valence_offset_eV": 0.2, "conduction_offset_eV": 0.2, "interface_dipole_eV": 0.2}, "definitions": {"valence_offset_eV": "The film's valence edge less the substrate's.", "conduction_offset_eV": "The film's conduction edge less the substrate's.", "work_of_separation_J_per_m2": "The energy to part the interface into two relaxed slabs, with the film still strained.", "shortest_distance_across_A": "The shortest distance between an atom of the substrate and one of the film.", "interface_dipole_eV": "How far joining raises the film's levels against the substrate's, from where a common vacuum level puts them.", "standard_errors": "Rough allowances for tied endings, a field in a slab, charge in r²SCAN's bands or a semimetal's gap on the k-mesh. They aren't statistical, and leave out the method's own error."}, "search": ["the learned potential PET-MAD, with D3's dispersion, relaxed 32 placings of 2 pairs of endings, and has a work of separation of 2.15 J/m² for this one", "InGaSb₂ ends, before relaxing and in one cell of its face, in GaSb, InSb at 2.2 Å", "NbRuSb ends, before relaxing and in one cell of its face, in NbRuSb, NbRuSb at 2.2 Å", "InGaSb₂'s indices are on its ordered cell's axes, and its (100) is the (110) face of its parent zincblende"], "other_endings": ["in the same DFT with InGaSb₂ ending in InSb, GaSb at 2.2 Å, which ranks 0.09 J/m² behind: valence offset −0.20 eV, conduction offset +0.68 eV, dipole +0.09 eV and work of separation 2.13 J/m², with a bare ionisation energy of 4.44 eV for InGaSb₂ and Ru–Sb nearest across (its joined cell's furthest atom, of Ru, moved 0.16 Å; less sure, for charge in r²SCAN's own bands)"], "bonding": "shortest distance across 2.64 Å (Ru–Sb, the film's atom first); contacts within 1.17 times their covalent radii and 0.7 Å of both atoms' shortest: Ru–Sb 3.5 per nm² at 2.64 Å, Nb–Ga 3.5 per nm² at 2.72 Å, Sb–Ga 3.5 per nm² at 2.73 Å, Nb–Sb 7.0 per nm² at 3.05 Å", "structure": {"cell_A": [[4.445, 0.0, 0.0], [0.0, 6.388, 0.0], [0.0, 0.0, 57.6]], "symbols": "In Sb Ga Sb In Sb Ga Sb In Sb Ga Sb In Sb Ga Sb In Sb Ga Sb Nb Ru Sb Nb Ru Sb Nb Ru Sb Nb Ru Sb Nb Ru Sb Nb Ru Sb Nb Ru Sb Nb Ru Sb Nb Ru Sb Nb Ru Sb Nb Ru Sb", "substrate_atoms": 20, "positions_from_the_learned_potential_A": [[4.44, 5.94, 7.79], [2.22, 4.46, 7.04], [2.23, 3.25, 9.42], [0.0, 1.75, 9.48], [0.0, 0.0, 11.7], [2.22, 4.68, 11.7], [2.22, 3.19, 13.92], [0.0, 1.71, 13.92], [0.0, 0.0, 16.14], [2.22, 4.68, 16.14], [2.22, 3.19, 18.36], [0.0, 1.71, 18.36], [0.0, 0.0, 20.59], [2.22, 4.68, 20.59], [2.22, 3.17, 22.78], [4.44, 1.7, 22.82], [4.43, 0.02, 25.06], [2.21, 4.7, 24.98], [2.2, 3.34, 27.2], [4.42, 1.69, 27.31], [2.19, 1.75, 50.29], [4.42, 0.33, 50.25], [2.19, 5.1, 50.56], [4.41, 5.09, 48.42], [2.19, 3.41, 48.37], [4.41, 1.96, 48.28], [2.19, 1.85, 46.22], [4.41, 0.25, 46.22], [2.19, 5.1, 46.27], [4.42, 5.06, 44.14], [2.19, 3.45, 44.14], [4.41, 1.92, 44.15], [2.19, 1.87, 42.03], [4.41, 0.26, 42.03], [2.19, 5.11, 42.03], [4.42, 5.06, 39.92], [2.19, 3.45, 39.92], [4.41, 1.92, 39.92], [2.19, 1.87, 37.81], [4.41, 0.26, 37.81], [2.19, 5.11, 37.81], [4.42, 5.06, 35.7], [2.19, 3.45, 35.7], [4.41, 1.92, 35.7], [2.2, 1.86, 33.61], [4.41, 0.25, 33.62], [2.19, 5.1, 33.58], [4.42, 5.05, 31.49], [2.19, 3.43, 31.47], [4.42, 1.93, 31.54], [2.2, 1.79, 29.45], [4.42, 0.29, 29.53], [2.19, 5.09, 29.32]], "relaxed_positions_A": [[4.44, 5.94, 7.79], [2.22, 4.46, 7.04], [2.23, 3.25, 9.42], [0.0, 1.75, 9.48], [0.0, 0.0, 11.7], [2.22, 4.68, 11.7], [2.22, 3.19, 13.92], [0.0, 1.71, 13.92], [0.0, 0.0, 16.14], [2.22, 4.68, 16.14], [2.22, 3.19, 18.36], [0.0, 1.71, 18.36], [0.0, 0.0, 20.59], [2.22, 4.68, 20.59], [2.22, 3.19, 22.79], [4.44, 1.7, 22.82], [4.43, 0.05, 25.09], [2.21, 4.73, 24.98], [2.2, 3.41, 27.22], [4.42, 1.72, 27.33], [2.2, 1.7, 50.31], [4.42, 0.27, 50.27], [2.2, 5.04, 50.58], [4.42, 5.04, 48.44], [2.2, 3.35, 48.39], [4.42, 1.9, 48.3], [2.2, 1.8, 46.24], [4.42, 0.2, 46.24], [2.2, 5.04, 46.3], [4.42, 5.0, 44.16], [2.2, 3.4, 44.17], [4.42, 1.86, 44.17], [2.2, 1.81, 42.05], [4.42, 0.2, 42.05], [2.2, 5.05, 42.06], [4.42, 5.0, 39.94], [2.2, 3.4, 39.94], [4.42, 1.86, 39.95], [2.2, 1.81, 37.83], [4.42, 0.2, 37.83], [2.2, 5.05, 37.83], [4.42, 5.0, 35.72], [2.2, 3.4, 35.72], [4.42, 1.86, 35.72], [2.2, 1.8, 33.62], [4.42, 0.2, 33.63], [2.2, 5.05, 33.6], [4.42, 5.0, 31.48], [2.2, 3.39, 31.47], [4.42, 1.88, 31.56], [2.2, 1.79, 29.41], [4.42, 0.27, 29.53], [2.2, 5.08, 29.37]], "largest_force_eV_per_A": 0.033}, "notes_on_the_results": {"warnings": ["r²SCAN inverts InGaSb₂'s bands, at least with spin–orbit coupling, so its shifts are those of its p and s levels at Γ, which were told apart once beforehand. Its edges are less sure for that.", "In r²SCAN's narrower gaps the two crystals' bands overlap, so charge that passes between them may make the offsets too small."]}, "run_times": ["structure search with the learned potential PET-MAD and D3 (53 atoms): 100 s on 16 vCPUs (Intel Xeon).", "r²SCAN+rVV10 potentials and edges of a bulk crystal in our DFT code, 2 runs (3 to 4 atoms): 4 to 7 s each on 16 vCPUs (AMD EPYC, Intel Xeon).", "HSE06 band edges of a bulk crystal in our DFT code, 2 runs (3 to 4 atoms): 6 to 9 s each on 16 vCPUs (AMD EPYC).", "r²SCAN+rVV10 relaxation of a slab in our DFT code, 5 runs (20 to 53 atoms): 31 to 229 s each on 16 vCPUs (AMD EPYC, Intel Xeon).", "r²SCAN+rVV10 single point of a slab in our DFT code, 5 runs (20 to 53 atoms): 27 to 96 s each on 16 vCPUs (AMD EPYC, Intel Xeon)."]}